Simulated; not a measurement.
{"formula": "MgRu2Sb2", "space_group": "I4/mmm", "property": "orbital make-up of the electronic states", "method": {"name": "r²SCAN, with Löwdin's projections of the states", "program": "our DFT code", "known_error": "In our tests on 61 crystals, our DFT code and VASP agreed within 0.05 eV on a centre and 1 point on a share nine times in ten, but another choice of orbitals often changes a share by 10 to 60% of itself, and typically moves a centre by 0.1 eV, or by 0.3 for an early metal's d and 0.7 for a metal's p."}, "notes": ["Our DFT code projects the states on free atoms' orbitals, made orthogonal by Löwdin's method, and our own script averages over energy, so counts and shares are approximate.", "A shell's centre is the mean energy of the middle 80% of its filled states, over all its element's atoms, and its marks are the means around their 10% and 90% points. Its count includes its share of the bonds, so a formally empty shell has one too.", "Energies are from the Fermi level, and states are counted down to −12 eV, or −17 for Sb 5s and Sb 5p. A shell may have gaps between its marks, so its centre is a mean and needn't be a level. Weight in a distant band can pull a mark far out, and the centre too.", "Densities of states are of both spins, and are converged to about 5%, except beside narrow peaks and in dips. Those at the Fermi level are averaged over about 0.1 eV, so beside a steep edge they take in its tail.", "The rest of the states lies in shells that aren't named, such as most elements' outer s, or in no orbital, as between the atoms. Most metals' empty p shells aren't projected on, so their neighbours' counts and shares take in part of that weight.", "These states are calculated without spin–orbit coupling, which would split Sb 5p."], "values": {"filled_shells": {"Ru 4d": {"electrons_per_atom": 7.7, "centre_eV": -2.3, "lower_mark_eV": -4.7, "upper_mark_eV": -0.8}, "Sb 5s": {"electrons_per_atom": 1.6, "centre_eV": -10.41, "lower_mark_eV": -11.8, "upper_mark_eV": -5.3}, "Sb 5p": {"electrons_per_atom": 3.4, "centre_eV": -4.3, "lower_mark_eV": -6.3, "upper_mark_eV": -2.1}}, "states_at_the_fermi_level_per_eV_per_atom": 0.37, "mean_states_per_eV_per_atom_in_ranges_from_the_fermi_level": {"−1.5 to 0 eV": 0.86, "−0.3 to 0 eV": 0.47, "0 to 0.3 eV": 0.33, "0 to 1.5 eV": 0.51}, "shares_at_the_fermi_level_percent": {"Ru 4d": 51, "Sb 5p": 19, "Sb 5s": 5, "the rest": 25}, "states_at_the_fermi_level_per_eV_per_atom_of_its_element": {"Ru 4d": 0.47, "Sb 5s": 0.043, "Sb 5p": 0.18}}, "structure": {"cell": {"a": 4.422, "c": 10.698}, "sites": [["Mg", "2a", 0, 0, 0], ["Ru", "4d", 0, 0.5, 0.25], ["Sb", "4e", 0, 0, 0.3694]], "relaxed_in": "r²SCAN", "starting_structure": "a guess, made by putting other elements into a known structure and scaling its cell"}, "ground_state": {"method": "r²SCAN", "program": "our DFT code", "energy_above_hull_meV_per_atom": 311, "magnetic_order": "none"}, "notes_on_the_results": {"notes": ["Within 1.5 eV of the Fermi level the density of states, per eV and atom and averaged over about 0.1 eV, is highest (1.79) at −1.45 eV. It stays above half of that from −1.73 to −0.98 eV, which reaches beyond those 1.5 eV. Within 1.5 eV of the Fermi level it is lowest (0.31) at +0.50 eV."]}, "run_times": {"this_property": ["Our DFT code, r²SCAN single point with density of states (5 atoms, 9×9×9 k-mesh, 16×16×16 k-mesh for the density of states): 32 s on 4 vCPUs (AMD EPYC)."]}}